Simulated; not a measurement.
{"material": "P-3m1 SnSe₂(0001) on Pnnm OsP₂(010)", "family": "junctions of semiconductors and insulators", "design": {"substrate": "OsP2", "film": "SnSe2", "fit": 1}, "method": "One abrupt interface between two stoichiometric slabs in vacuum, at 0 K, with the film strained to the substrate. Each crystal was relaxed beforehand in r²SCAN+rVV10 in VASP. The learned potential PET-MAD ranked its faces and endings, and with D3 chose the arrangement, and but for a ferromagnet set the film's thinning and inner displacements and each slab's far face, which DFT holds as they are. r²SCAN+rVV10 in our DFT code (PAW, 480 eV, dipole correction) relaxed up to 6 Å on each side of the interface, and the same atoms of each slab alone, for up to three pairs of endings. The values are those of the pair with the highest work of separation less what its two cuts cost in the potential. Band edges are those of the unstrained bulk crystals in HSE06, plus any spin–orbit shift from r²SCAN in VASP, lined up by the atoms' potentials in each slab's middle, and followed to the interface along any field there.", "check_against_measurements": {"summary": "The valence offsets were compared with published measurements on 103 pairs, whatever face was measured, and the conduction offsets on 40, many of them derived from measured gaps. They were 0.91 and 0.93 eV off (root mean square). Half of the valence offsets were within 0.38 eV, but 19 missed by over 1 eV, and the worst by 3.9 eV. Sorted afterwards, those with a face that is said to be made neutral by a partly filled plane, or with a warning of a field, did no better than predicting no change, and those with a gap of over 6 eV were about 1.2 eV off. The work and the dipole are unchecked. About a fifth of the library was added after this comparison: most of its magnets, ordered alloys and semimetals, every crystal of over 24 atoms, and those with Pr, Nd or a noble gas.", "properties": {"valence offset": {"bar": "missed, with a mean error in a change of 0.92 eV, against a bar of 0.35 and 1.76 for predicting no change", "least_change_taken_as_resolved": "0.95 eV"}, "conduction offset": {"bar": "missed, with a mean error in a change of 0.70 eV, against a bar of 0.35 and 1.42 for predicting no change", "least_change_taken_as_resolved": "0.95 eV"}}}, "warnings": ["Nothing tests whether the two crystals would react, or whether this interface could be grown. Other faces, endings or oxygen contents can give very different values."], "caution": "Some of these results are doubtful; see the notes after them.", "substrate": {"formula": "OsP2", "space_group": "Pnnm", "lattice_lengths_A": [5.088, 5.895, 2.931], "face": "(010)", "cells_in_the_ending": 1, "outer_planes_before_relaxing": "P, Os at 0.7 Å, P at 1.5 Å, P at 2.9 Å", "hse06_gap_eV": 1.38, "spin_orbit_coupling_included": true, "bare_ionisation_energy_eV": 6.28, "bare_electron_affinity_eV": 4.9}, "film": {"formula": "SnSe2", "space_group": "P-3m1", "lattice_lengths_A": [3.835, 3.835, 6.22], "face": "(0001)", "cells_in_the_ending": 1, "outer_planes_before_relaxing": "Se, Sn at 1.6 Å", "hse06_gap_eV": 1.27, "spin_orbit_coupling_included": true, "bare_ionisation_energy_eV": 6.44, "bare_electron_affinity_eV": 5.18}, "fit": "7 cells of SnSe₂(0001) on 6 of OsP₂(010), with [41-50] along [103], in 89.5 Å² and 228 atoms; the film is strained by +0.3% and +0.1% in the plane and +0.0% along its normal", "values": {"valence_offset_eV": 0.22, "conduction_offset_eV": 0.11, "work_of_separation_J_per_m2": 0.61, "shortest_distance_across_A": 2.22, "interface_dipole_eV": 0.38, "alignment": "between types I and II, as the two conduction edges are nearly level"}, "standard_errors": {}, "definitions": {"valence_offset_eV": "The film's valence edge less the substrate's.", "conduction_offset_eV": "The film's conduction edge less the substrate's.", "work_of_separation_J_per_m2": "The energy to part the interface into two relaxed slabs, with the film still strained.", "shortest_distance_across_A": "The shortest distance between an atom of the substrate and one of the film.", "interface_dipole_eV": "How far joining raises the film's levels against the substrate's, from where a common vacuum level puts them."}, "search": ["the learned potential PET-MAD, with D3's dispersion, relaxed 32 placings, and has a work of separation of 0.88 J/m² for this one", "OsP₂ ends, before relaxing and in one cell of its face, in P, Os at 0.7 Å, P at 1.5 Å, P at 2.9 Å", "SnSe₂ ends, before relaxing and in one cell of its face, in Se, Sn at 1.6 Å"], "other_endings": [], "bonding": "shortest distance across 2.22 Å (Se–P, the film's atom first); contacts within 1.17 times their covalent radii and 0.7 Å of both atoms' shortest: Se–P 2.2 per nm² at 2.22–2.27 Å, Se–Os 4.5 per nm² at 2.63–2.72 Å", "structure": {"cell_A": [[8.794, 5.088, 0.0], [-8.794, 5.088, 0.0], [0.0, 0.0, 60.48]], "symbols": "P Os P P Os P P Os P P Os P P Os P P Os P P Os P P Os P P Os P P Os P P Os P P Os P P Os P P Os P P Os P P Os P P Os P P Os P P Os P P Os P P Os P P Os P P Os P P Os P P Os P P Os P P Os P P Os P P Os P P Os P P Os P P Os P P Os P P Os P P Os P P Os P P Os P P Os P P Os P P Os P P Os P P Os P P Os P P Os P P Os P P Os P P Os P P Os P Se Sn Se Se Sn Se Se Sn Se Se Sn Se Se Sn Se Se Sn Se Se Sn Se Se Sn Se Se Sn Se Se Sn Se Se Sn Se Se Sn Se Se Sn Se Se Sn Se Se Sn Se Se Sn Se Se Sn Se Se Sn Se Se Sn Se Se Sn Se Se Sn Se Se Sn Se Se Sn Se Se Sn Se Se Sn Se Se Sn Se Se Sn Se Se Sn Se", "substrate_atoms": 144, "positions_from_the_learned_potential_A": [[2.93, 4.27, 7.36], [4.39, 2.61, 8.22], [-5.86, 5.96, 8.85], [4.4, 3.37, 10.31], [-5.86, 5.09, 11.07], [-4.39, 6.78, 11.8], [2.93, 4.26, 13.25], [-4.4, 7.63, 14.0], [-5.86, 5.92, 14.75], [4.4, 3.37, 16.2], [-5.86, 5.09, 16.95], [-4.4, 6.8, 17.7], [2.93, 4.26, 19.15], [-4.4, 7.63, 19.9], [-5.86, 5.92, 20.65], [4.4, 3.37, 22.1], [-5.86, 5.09, 22.84], [-4.4, 6.8, 23.59], [2.93, 4.25, 25.04], [-4.4, 7.63, 25.78], [-5.87, 5.92, 26.56], [4.44, 3.41, 27.93], [-5.87, 5.18, 28.71], [-4.38, 6.85, 29.41], [5.86, 4.27, 7.36], [-1.47, 7.7, 8.22], [-2.93, 5.96, 8.85], [-1.46, 8.46, 10.31], [-2.93, 5.09, 11.07], [-1.46, 6.78, 11.8], [5.86, 4.26, 13.25], [-1.47, 7.63, 14.0], [-2.93, 5.92, 14.75], [-1.47, 8.46, 16.2], [-2.93, 5.09, 16.95], [-1.47, 6.8, 17.7], [5.86, 4.26, 19.15], [-1.47, 7.63, 19.9], [-2.93, 5.92, 20.65], [-1.47, 8.46, 22.1], [-2.93, 5.09, 22.84], [-1.47, 6.8, 23.59], [5.87, 4.24, 25.04], [-1.47, 7.62, 25.82], [-2.94, 5.9, 26.53], [-1.48, 8.52, 28.0], [-2.97, 5.04, 28.69], [-1.53, 6.73, 29.34], [-0.0, 4.27, 7.36], [1.46, 2.61, 8.22], [0.0, 0.87, 8.85], [1.47, 3.37, 10.31], [0.0, 0.0, 11.07], [1.47, 1.69, 11.8], [0.0, 4.26, 13.25], [1.47, 2.54, 14.0], [0.0, 0.83, 14.75], [1.47, 3.37, 16.2], [0.0, 0.0, 16.95], [1.47, 1.72, 17.7], [0.0, 4.26, 19.15], [1.47, 2.54, 19.9], [0.0, 0.83, 20.65], [1.47, 3.37, 22.1], [0.0, 0.0, 22.84], [1.47, 1.72, 23.59], [0.0, 4.27, 25.06], [1.46, 2.55, 25.79], [0.01, 0.83, 26.57], [1.48, 3.39, 27.97], [-0.03, 0.07, 28.74], [1.47, 1.79, 29.45], [-0.0, 9.36, 7.36], [1.46, 7.7, 8.22], [0.0, 5.96, 8.85], [1.47, 8.46, 10.31], [0.0, 5.09, 11.07], [1.47, 6.78, 11.8], [-0.0, 9.35, 13.25], [1.47, 7.63, 14.0], [-0.0, 5.92, 14.75], [1.47, 8.46, 16.2], [0.0, 5.09, 16.95], [1.47, 6.8, 17.7], [-0.0, 9.35, 19.15], [1.47, 7.63, 19.9], [-0.0, 5.92, 20.65], [1.47, 8.46, 22.1], [0.0, 5.09, 22.84], [1.47, 6.8, 23.59], [-0.0, 9.34, 25.06], [1.46, 7.63, 25.82], [0.0, 5.91, 26.57], [1.45, 8.54, 28.02], [0.01, 5.1, 28.78], [1.5, 6.76, 29.34], [-5.86, 4.27, 7.36], [-4.4, 2.61, 8.22], [2.93, 5.96, 8.85], [-4.4, 3.37, 10.31], [2.93, 5.09, 11.07], [4.4, 6.78, 11.8], [-5.86, 4.26, 13.25], [4.4, 7.63, 14.0], [2.93, 5.92, 14.75], [-4.4, 3.37, 16.2], [2.93, 5.09, 16.95], [4.4, 6.8, 17.7], [-5.86, 4.26, 19.15], [4.4, 7.63, 19.9], [2.93, 5.92, 20.65], [-4.4, 3.37, 22.1], [2.93, 5.09, 22.84], [4.4, 6.8, 23.59], [-5.88, 4.26, 25.06], [-4.41, 2.55, 25.77], [2.93, 5.91, 26.53], [-4.47, 3.43, 27.91], [2.99, 5.1, 28.71], [4.43, 6.87, 29.31], [-2.93, 4.27, 7.36], [-1.47, 2.61, 8.22], [5.86, 5.96, 8.85], [-1.46, 3.37, 10.31], [5.86, 5.09, 11.07], [-1.46, 1.69, 11.8], [-2.93, 4.26, 13.25], [-1.47, 2.54, 14.0], [5.86, 5.92, 14.75], [-1.47, 3.37, 16.2], [5.86, 5.09, 16.95], [-1.47, 1.72, 17.7], [-2.93, 4.26, 19.15], [-1.47, 2.54, 19.9], [5.86, 5.92, 20.65], [-1.47, 3.37, 22.1], [5.86, 5.09, 22.84], [-1.47, 1.72, 23.59], [-2.93, 4.25, 25.03], [-1.46, 2.55, 25.78], [5.87, 5.92, 26.5], [-1.46, 3.41, 27.94], [5.85, 5.19, 28.61], [-1.54, 1.8, 29.41], [-1.33, 2.51, 53.12], [0.76, 1.78, 51.56], [0.34, 3.97, 49.98], [-1.34, 2.51, 46.95], [0.76, 1.78, 45.38], [0.34, 3.96, 43.81], [-1.34, 2.51, 40.74], [0.76, 1.78, 39.16], [0.34, 3.96, 37.59], [-1.28, 2.41, 34.27], [0.87, 1.7, 32.68], [0.17, 4.1, 31.17], [3.69, 6.87, 53.12], [5.79, 6.14, 51.56], [-3.43, 3.24, 49.98], [3.69, 6.87, 46.95], [5.78, 6.14, 45.38], [-3.43, 3.24, 43.81], [3.69, 6.87, 40.74], [5.78, 6.14, 39.16], [-3.43, 3.24, 37.59], [3.7, 6.66, 34.56], [5.78, 6.08, 32.6], [-3.26, 3.63, 30.87], [-3.84, 5.42, 53.12], [-1.75, 4.69, 51.56], [-2.17, 6.87, 49.98], [-3.85, 5.42, 46.95], [-1.76, 4.69, 45.38], [-2.17, 6.87, 43.81], [-3.85, 5.42, 40.74], [-1.76, 4.69, 39.16], [-2.17, 6.87, 37.59], [-3.64, 5.41, 34.87], [-1.74, 4.66, 32.97], [-2.08, 7.22, 31.47], [-0.07, 6.14, 53.12], [2.02, 5.42, 51.56], [1.6, 7.6, 49.98], [-0.08, 6.15, 46.95], [2.01, 5.41, 45.38], [1.6, 7.6, 43.81], [-0.08, 6.15, 40.74], [2.01, 5.41, 39.16], [1.6, 7.6, 37.59], [0.0, 6.03, 34.56], [2.02, 5.27, 32.84], [1.78, 7.53, 31.43], [-7.61, 4.69, 53.12], [-5.52, 3.96, 51.56], [-5.94, 6.15, 49.98], [-7.62, 4.69, 46.95], [-5.52, 3.96, 45.38], [-5.94, 6.14, 43.81], [-7.62, 4.69, 40.74], [-5.52, 3.96, 39.16], [-5.94, 6.14, 37.59], [-7.69, 4.82, 34.81], [-5.48, 3.97, 33.82], [-5.61, 5.34, 31.56], [2.44, 3.24, 53.12], [-4.26, 7.6, 51.56], [4.11, 4.69, 49.98], [2.43, 3.24, 46.95], [-4.27, 7.6, 45.38], [4.11, 4.69, 43.81], [2.43, 3.24, 40.74], [-4.27, 7.6, 39.16], [4.11, 4.69, 37.59], [2.31, 3.22, 34.57], [-4.35, 7.5, 33.22], [3.74, 4.23, 31.07], [6.21, 3.96, 53.12], [-0.49, 8.32, 51.56], [7.88, 5.42, 49.98], [6.2, 3.96, 46.95], [-0.5, 8.32, 45.38], [7.88, 5.42, 43.81], [6.2, 3.96, 40.74], [-0.5, 8.32, 39.16], [7.88, 5.42, 37.59], [6.19, 4.07, 34.51], [-0.4, 8.3, 33.32], [8.2, 4.98, 31.29]], "relaxed_positions_A": [[2.93, 4.27, 7.36], [4.39, 2.61, 8.22], [-5.86, 5.96, 8.85], [4.4, 3.37, 10.31], [-5.86, 5.09, 11.07], [-4.39, 6.78, 11.8], [2.93, 4.26, 13.25], [-4.4, 7.63, 14.0], [-5.86, 5.92, 14.75], [4.4, 3.37, 16.2], [-5.86, 5.09, 16.95], [-4.4, 6.8, 17.7], [2.93, 4.26, 19.15], [-4.4, 7.63, 19.9], [-5.86, 5.92, 20.65], [4.4, 3.37, 22.1], [-5.86, 5.09, 22.84], [-4.4, 6.8, 23.59], [2.93, 4.25, 25.03], [-4.39, 7.63, 25.78], [-5.87, 5.91, 26.53], [4.42, 3.39, 27.94], [-5.87, 5.17, 28.63], [-4.41, 6.85, 29.45], [5.86, 4.27, 7.36], [-1.47, 7.7, 8.22], [-2.93, 5.96, 8.85], [-1.46, 8.46, 10.31], [-2.93, 5.09, 11.07], [-1.46, 6.78, 11.8], [5.86, 4.26, 13.25], [-1.47, 7.63, 14.0], [-2.93, 5.92, 14.75], [-1.47, 8.46, 16.2], [-2.93, 5.09, 16.95], [-1.47, 6.8, 17.7], [5.86, 4.26, 19.15], [-1.47, 7.63, 19.9], [-2.93, 5.92, 20.65], [-1.47, 8.46, 22.1], [-2.93, 5.09, 22.84], [-1.47, 6.8, 23.59], [5.87, 4.25, 25.04], [-1.46, 7.62, 25.82], [-2.94, 5.9, 26.56], [-1.48, 8.53, 28.02], [-3.01, 5.09, 28.71], [-1.49, 6.74, 29.37], [-0.0, 4.27, 7.36], [1.46, 2.61, 8.22], [0.0, 0.87, 8.85], [1.47, 3.37, 10.31], [0.0, 0.0, 11.07], [1.47, 1.69, 11.8], [0.0, 4.26, 13.25], [1.47, 2.54, 14.0], [0.0, 0.83, 14.75], [1.47, 3.37, 16.2], [0.0, 0.0, 16.95], [1.47, 1.72, 17.7], [0.0, 4.26, 19.15], [1.47, 2.54, 19.9], [0.0, 0.83, 20.65], [1.47, 3.37, 22.1], [0.0, 0.0, 22.84], [1.47, 1.72, 23.59], [0.0, 4.26, 25.05], [1.47, 2.55, 25.78], [-0.0, 0.84, 26.56], [1.5, 3.38, 27.97], [-0.02, 0.1, 28.71], [1.5, 1.78, 29.48], [-0.0, 9.36, 7.36], [1.46, 7.7, 8.22], [0.0, 5.96, 8.85], [1.47, 8.46, 10.31], [0.0, 5.09, 11.07], [1.47, 6.78, 11.8], [0.0, 9.35, 13.25], [1.47, 7.63, 14.0], [0.0, 5.92, 14.75], [1.47, 8.46, 16.2], [0.0, 5.09, 16.95], [1.47, 6.8, 17.7], [0.0, 9.35, 19.15], [1.47, 7.63, 19.9], [0.0, 5.92, 20.65], [1.47, 8.46, 22.1], [0.0, 5.09, 22.84], [1.47, 6.8, 23.59], [-0.01, 9.34, 25.05], [1.45, 7.63, 25.8], [0.01, 5.9, 26.58], [1.45, 8.56, 27.97], [0.07, 5.1, 28.75], [1.54, 6.8, 29.32], [-5.86, 4.27, 7.36], [-4.4, 2.61, 8.22], [2.93, 5.96, 8.85], [-4.4, 3.37, 10.31], [2.93, 5.09, 11.07], [4.4, 6.78, 11.8], [-5.86, 4.26, 13.25], [4.4, 7.63, 14.0], [2.93, 5.92, 14.75], [-4.4, 3.37, 16.2], [2.93, 5.09, 16.95], [4.4, 6.8, 17.7], [-5.86, 4.26, 19.15], [4.4, 7.63, 19.9], [2.93, 5.92, 20.65], [-4.4, 3.37, 22.1], [2.93, 5.09, 22.84], [4.4, 6.8, 23.59], [-5.87, 4.24, 25.04], [-4.41, 2.54, 25.78], [2.93, 5.91, 26.54], [-4.44, 3.37, 27.97], [2.98, 5.11, 28.66], [4.39, 6.85, 29.48], [-2.93, 4.27, 7.36], [-1.47, 2.61, 8.22], [5.86, 5.96, 8.85], [-1.46, 3.37, 10.31], [5.86, 5.09, 11.07], [-1.46, 1.69, 11.8], [-2.93, 4.26, 13.25], [-1.47, 2.54, 14.0], [5.86, 5.92, 14.75], [-1.47, 3.37, 16.2], [5.86, 5.09, 16.95], [-1.47, 1.72, 17.7], [-2.93, 4.26, 19.15], [-1.47, 2.54, 19.9], [5.86, 5.92, 20.65], [-1.47, 3.37, 22.1], [5.86, 5.09, 22.84], [-1.47, 1.72, 23.59], [-2.94, 4.25, 25.04], [-1.46, 2.56, 25.79], [5.87, 5.92, 26.54], [-1.48, 3.42, 27.97], [5.84, 5.17, 28.63], [-1.54, 1.81, 29.46], [-1.23, 2.66, 53.31], [0.86, 1.94, 51.75], [0.44, 4.12, 50.18], [-1.24, 2.66, 47.15], [0.86, 1.93, 45.57], [0.44, 4.12, 44.0], [-1.24, 2.66, 40.93], [0.86, 1.93, 39.36], [0.44, 4.12, 37.78], [-1.21, 2.68, 34.32], [1.01, 1.89, 32.9], [0.27, 4.16, 31.21], [3.79, 7.02, 53.31], [5.89, 6.3, 51.75], [-3.33, 3.39, 50.18], [3.79, 7.03, 47.15], [5.88, 6.29, 45.57], [-3.33, 3.39, 44.0], [3.79, 7.03, 40.93], [5.88, 6.29, 39.36], [-3.33, 3.39, 37.78], [3.77, 6.86, 34.55], [5.91, 6.31, 32.63], [-3.36, 3.99, 31.07], [-3.74, 5.57, 53.31], [-1.65, 4.84, 51.75], [-2.07, 7.03, 50.18], [-3.75, 5.57, 47.15], [-1.66, 4.84, 45.57], [-2.07, 7.02, 44.0], [-3.75, 5.57, 40.93], [-1.66, 4.84, 39.36], [-2.07, 7.02, 37.78], [-3.46, 5.6, 34.95], [-1.64, 4.89, 32.92], [-1.98, 7.33, 31.5], [0.03, 6.3, 53.31], [2.12, 5.57, 51.75], [1.7, 7.75, 50.18], [0.02, 6.3, 47.15], [2.11, 5.57, 45.57], [1.69, 7.75, 44.0], [0.02, 6.3, 40.93], [2.11, 5.57, 39.36], [1.69, 7.75, 37.78], [0.11, 6.22, 34.53], [2.15, 5.44, 32.8], [1.82, 7.67, 31.35], [-7.51, 4.84, 53.31], [-5.42, 4.12, 51.75], [-5.84, 6.3, 50.18], [-7.52, 4.84, 47.15], [-5.42, 4.11, 45.57], [-5.84, 6.3, 44.0], [-7.52, 4.84, 40.93], [-5.42, 4.11, 39.36], [-5.84, 6.3, 37.78], [-7.59, 4.99, 35.0], [-5.38, 4.21, 33.97], [-5.48, 5.56, 31.71], [2.54, 3.39, 53.31], [-4.16, 7.75, 51.75], [4.21, 4.85, 50.18], [2.53, 3.39, 47.15], [-4.17, 7.75, 45.57], [4.21, 4.84, 44.0], [2.53, 3.39, 40.93], [-4.17, 7.75, 39.36], [4.21, 4.84, 37.78], [2.47, 3.54, 34.69], [-4.21, 7.75, 33.37], [3.83, 4.26, 31.05], [6.31, 4.12, 53.31], [-0.39, 8.48, 51.75], [7.98, 5.57, 50.18], [6.3, 4.12, 47.15], [-0.4, 8.48, 45.57], [7.98, 5.57, 44.0], [6.3, 4.12, 40.93], [-0.4, 8.48, 39.36], [7.98, 5.57, 37.78], [6.33, 4.32, 34.61], [-0.31, 8.54, 33.4], [8.33, 5.16, 31.39]], "largest_force_eV_per_A": 0.079}, "notes_on_the_results": {"warnings": ["The joined cell has next to no gap in r²SCAN, so the offsets depend on how the states there are filled."]}, "run_times": ["structure search with the learned potential PET-MAD and D3 (228 atoms): 289 s on 16 vCPUs (AMD EPYC).", "r²SCAN+rVV10 potentials and edges of a bulk crystal in our DFT code, 2 runs (3 to 6 atoms): 5 to 11 s each on 16 vCPUs (AMD EPYC, Intel Xeon).", "HSE06 band edges of a bulk crystal in our DFT code, 2 runs (3 to 6 atoms): 6 to 7 s each on 16 vCPUs (AMD EPYC).", "r²SCAN+rVV10 relaxation of a slab in our DFT code, 3 runs (84 to 228 atoms): 44 to 2,910 s each on 16 vCPUs (AMD EPYC, Intel Xeon).", "r²SCAN+rVV10 single point of a slab in our DFT code (228 atoms): 803 s on 60 vCPUs (AMD EPYC).", "r²SCAN+rVV10 single point of a slab in our DFT code, 2 runs (84 to 144 atoms): 105 to 182 s each on 16 vCPUs (AMD EPYC)."]}